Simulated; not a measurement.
{"property": "nucleation of a metal on a surface: a small cluster, flat against heaped", "metal": "Cu", "atoms": 3, "substrate": "bare θ-TaN(0001), ending in Ta", "series": ["Cu clusters on bare θ-TaN(0001), ending in Ta, by the number of atoms", "Clusters of 3 atoms on bare θ-TaN(0001), ending in Ta, by the metal", "Clusters of 3 Cu atoms, by the substrate"], "slab": "The slab was cut from the bulk crystal, with 7 atomic layers, and Ta outermost on both sides. The lowest 3 are held at the bulk's places. Its cell has 84 atoms. θ-TaN has the structure of WC, and isn't the usual hexagonal phase, ε. Barrier films are mostly cubic or amorphous.", "method": "Plane-wave PAW DFT, with a dipole correction, a 3×3 k-mesh and 0.15 eV of Gaussian smearing, from which the energies are extrapolated to none. PBEsol (cutoff 510 eV) chose the structures. r²SCAN+rVV10 (510 eV) and RPBE (510 eV) relaxed those again wherever they give a value, with no wider search. All are on r²SCAN+rVV10's lattice. In the DFT code each final energy had a search for lower electronic states with collinear spins, which doesn't try every magnetic order. There is no spin–orbit, zero-point or thermal term, and no vibrations were calculated. The free atom is in each method's lowest state, which needn't be the real atom's.", "search": "The learned potentials PET-MAD-S v1.6.0 and PET-OMat-S v1.0.0 (with D3) and a third one relaxed 370 random, grown and altered starts, and any that split or came within 4.3 Å of its periodic image was dropped. PBEsol at 450 eV on a 2×2 k-mesh shifted off Γ began to relax 16 of their low structures, and went on with 9, of which 3 had the full settings. A potential also chose some of the relaxations' steps, but every structure here ends on DFT's own forces (at most 0.06 eV/Å, or 0.08 in the other relaxed methods).", "definitions": "A cluster is heaped if an atom sits on top of others, or stands over 1.2 Å above one and clearly further from the slab, so an upright one counts. Any other is called flat, and can be tilted, puckered or even three-dimensional. Either may be a saddle. One under which a bond of the slab has parted counts apart, as reacted. Reactions, alloying and defects weren't searched for. But for their difference, the energies are of the lower of flat and heaped, and a positive binding is a gain.", "known_errors": "This method missed our own marks against measurements. In r²SCAN+rVV10, dimers' binding on metals had a median error of 47% (0.09 eV; always guessing the measured median gives 34%), too strong in 6 of 14, with the right sign in 10 of 11 changes over 0.1 eV. Lone atoms' binding, nearly all on metals, had a median error of 26% (0.53 eV; always guessing the measured median gives 15%), too strong in 21 of 26, with the right sign in 48 of 62 changes over 0.1 eV. Whether the flat cluster of six is the lower gave the observed wetting in 50 of 59 pairs, and wrongly said 'wets' in 9 and 'does not wet' in 0, while guessing that metals alone are wetted gets 50. No nitride, silica or passivated face was among these. A search of twice the effort from another seed, on 25 random pairs of this sort, ended over 0.1 eV lower for 8 of 129 structures and as much higher for 1 (by at most 1.2 eV, or 11% of that one's binding against free atoms). It found 6 forms that the first hadn't, and missed 3. With a denser mesh (and a metal one layer thicker) or a wider sheet, the binding per atom of 12 clusters of four against free atoms moved by at most 0.09 eV (2%). Heaped less flat moved by at most 0.11 eV (10% of its mean size), but for one case whose new search missed the lowest heap, by 2.0 eV.", "doubts": ["Some of these results are doubtful; see the notes after them."], "energies_eV": {"binding per atom, against lone adatoms": {"PBEsol": 0.16, "r²SCAN+rVV10": 0.12, "RPBE": 0.07}, "binding of the last atom, against a lone adatom": {"PBEsol": 0.34, "r²SCAN+rVV10": 0.26, "RPBE": 0.17}, "energy per atom over the bulk metal": {"PBEsol": -0.17, "r²SCAN+rVV10": -0.15, "RPBE": -0.33}, "binding per atom, against free atoms": {"PBEsol": 4.25, "r²SCAN+rVV10": 4.29, "RPBE": 3.37}}, "agreement_on_the_sign": {"binding per atom, against lone adatoms": "all 3 methods agree"}, "forms_not_found": {"heaped": "Of the heaped structures that PBEsol followed, 7 became flat."}, "structures_in_PBEsol": {"surface_cell_ang": [[10.15, 0.0], [-5.07, 8.79]], "flat": {"shape": "planar", "raised_atoms": 0, "distances_between_neighbours_ang": [2.62, 2.62, 2.62], "each_atom's_nearest_in_the_slab_ang": ["Ta 2.49, Ta 2.66, Ta 2.66", "Ta 2.49, Ta 2.66, Ta 2.66", "Ta 2.49, Ta 2.66, Ta 2.66"], "heights_over_the_clean_slab's_highest_atom_but_H_ang": [1.96, 1.96, 1.96], "largest_move_of_a_slab_atom_but_H_ang": 0.03, "bader_charge_e": -1.13, "atoms'_Hirshfeld_moments_muB": [0.0, 0.0, 0.0], "moment_of_the_cell_muB": 0.0, "work_function_eV": 4.49, "binding_within_the_cluster_lifted_off_and_frozen_eV": 3.5, "binding_of_that_frozen_cluster_to_the_slab_eV": 9.24, "distance_to_its_periodic_image_ang": 8.0, "atoms_from_its_middle_ang": ["Cu -1.51 0.00 0.00", "Cu 0.76 -1.31 0.00", "Cu 0.76 1.31 0.00"], "nearest_slab_atoms_ang": ["Ta 0.00 0.00 -1.97", "Ta -2.56 -1.49 -1.95", "Ta -0.01 -2.96 -1.95", "Ta 2.57 1.47 -1.95", "Ta -0.01 2.96 -1.95", "Ta -2.56 1.49 -1.95", "Ta 2.57 -1.47 -1.95"]}}, "lone_adatom": {"binding_against_the_free_atom_eV": {"PBEsol": 4.09, "r²SCAN+rVV10": 4.17, "RPBE": 3.3}, "in_PBEsol": {"each_atom's_nearest_in_the_slab_ang": ["Ta 2.58, Ta 2.58, Ta 2.58"], "heights_over_the_clean_slab's_highest_atom_but_H_ang": [1.92], "largest_move_of_a_slab_atom_but_H_ang": 0.03, "bader_charge_e": -0.38, "atoms'_Hirshfeld_moments_muB": [0.0], "moment_of_the_cell_muB": 0.0, "work_function_eV": 4.74}}, "free_atom's_unpaired_electrons": {"PBEsol": 1.0, "r²SCAN+rVV10": 1.0, "RPBE": 1.0}, "bulk_metal_cohesive_energy_eV": {"PBEsol": 4.08, "r²SCAN+rVV10": 4.14, "RPBE": 3.04}, "clean_slab_in_PBEsol": {"work_function_eV": 5.13}, "other_runs": "Those of the lone adatom, the clean slab and the other references are in this pair's record of two atoms, and each smaller cluster's in its own.", "notes_on_the_results": {"doubts": ["The program questioned the state or energy of the clean slab in r²SCAN+rVV10 (lower_energy_magnetic_state, unconfirmed_state).", "The clean slab is magnetic in r²SCAN+rVV10, which may be an artefact, and the energies there include whatever of that magnetism the metal quenches."]}, "run_times": ["relaxations with a learned potential, and not DFT, 3 runs (87 atoms): 1 to 11 s each on one shared H100.", "search for a cluster's structures on the learned potential PET-MAD-S v1.6.0 (87 atoms): 241 s on 8 vCPUs (Intel Xeon).", "search for a cluster's structures on the learned potential PET-OMat-S v1.0.0 (87 atoms): 147 s on 8 vCPUs (Intel Xeon).", "PBEsol points of a first look at a cluster, in the DFT code, 4 runs (87 atoms): 65 to 75 s each on 8 vCPUs (AMD EPYC).", "PBEsol points of a first look at a cluster (first steps chosen on PET-MAD-S v1.6.0, corrected to them), in the DFT code, 4 runs (87 atoms): 69 to 89 s each on 8 vCPUs (AMD EPYC).", "PBEsol points of a first look at a cluster (first steps chosen on PET-OMat-S v1.0.0, corrected to them), in the DFT code, 8 runs (87 atoms): 72 to 117 s each on 8 vCPUs (AMD EPYC, Intel Xeon).", "PBEsol points that relax a cluster (first steps chosen on PET-MAD-S v1.6.0, corrected to them), in the DFT code, 2 runs (87 atoms): 103 to 247 s each on 8 vCPUs (AMD EPYC).", "PBEsol points that relax a cluster (first steps chosen on PET-OMat-S v1.0.0, corrected to them), in the DFT code, 3 runs (87 atoms): 241 to 2,184 s each on 8 vCPUs (AMD EPYC, Intel Xeon).", "PBEsol points that relax a cluster, with the search for lower states (first steps chosen on PET-OMat-S v1.0.0, corrected to them), in the DFT code, 2 runs (87 atoms): 465 to 1,930 s each on 16 vCPUs (AMD EPYC, Intel Xeon).", "PBEsol points that relax a cluster, with the search for lower states, in the DFT code (87 atoms): 1,279 s on 16 vCPUs (AMD EPYC).", "r²SCAN+rVV10 points that relax a cluster, with the search for lower states (first steps chosen on PET-OMat-S v1.0.0, corrected to them), in the DFT code (87 atoms): 2,567 s on 16 vCPUs (AMD EPYC).", "RPBE points that relax a cluster, with the search for lower states (first steps chosen on PET-OMat-S v1.0.0, corrected to them), in the DFT code (87 atoms): 572 s on 16 vCPUs (AMD EPYC).", "PBEsol single points of a cluster lifted off its slab, with the search for lower states, in the DFT code (3 atoms): 28 s on 8 vCPUs (AMD EPYC)."]}